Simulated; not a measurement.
{"material": "Cmc2₁ SrBi₂Ta₂O₉(100) on I4/mmm Sr₃Ti₂O₇(001)", "family": "junctions of semiconductors and insulators", "design": {"substrate": "Sr3Ti2O7", "film": "SrBi2Ta2O9", "fit": 1}, "method": "One abrupt interface between two stoichiometric slabs in vacuum, at 0 K, with the film strained to the substrate. Indices are on the axes of each space group's standard setting. Each crystal was relaxed beforehand in r²SCAN+rVV10 in VASP. The learned potential PET-MAD ranked its faces and endings, and with D3 chose the arrangement, and but for magnetic metals and some other magnets set the film's thinning and inner displacements and each slab's far face, which DFT holds as they are. r²SCAN+rVV10 in our DFT code (PAW, 480 eV, dipole correction) relaxed up to 6 Å on each side of the interface, and the same atoms of each slab alone, for up to three pairs of endings. The values are those of the pair with the highest work of separation less the cost of its two cuts, which is the potential's less what the bare slabs gain in DFT. Band edges are those of the unstrained bulk crystals in HSE06, plus any spin–orbit shift from r²SCAN in VASP, lined up by the atoms' potentials in each slab's middle, and followed to the interface along any field there.", "check_against_measurements": {"summary": "The valence offsets were compared with published measurements on 103 pairs, whatever face was measured, and the conduction offsets on 40, many of them derived from measured gaps. They were 0.91 and 0.93 eV off (root mean square). Half of the valence offsets were within 0.38 eV, but 19 missed by over 1 eV, and the worst by 3.9 eV. Sorted afterwards, those with a face that is said to be made neutral by a partly filled plane, or with a warning of a field, did no better than predicting no change, and those with a gap of over 6 eV were about 1.2 eV off. The work and the dipole are unchecked. About a fifth of the library was added after this comparison: most of its magnets, ordered alloys and semimetals, every crystal of over 24 atoms, and those with Pr, Nd or a noble gas.", "properties": {"valence offset": {"bar": "missed, with a mean error in a change of 0.92 eV, against a bar of 0.35 and 1.76 for predicting no change", "least_change_taken_as_resolved": "0.95 eV"}, "conduction offset": {"bar": "missed, with a mean error in a change of 0.70 eV, against a bar of 0.35 and 1.42 for predicting no change", "least_change_taken_as_resolved": "0.95 eV"}}}, "known_limit": "Our DFT code often warns that a k-mesh, which is shifted off Γ, lacks the crystal's symmetry. For 107 bulk crystals with that warning, the HSE06 gaps were within 0.1 eV of VASP's. Its effect on the slabs is untested.", "warnings": ["Only those faces of SrBi₂Ta₂O₉ that have small cells were tried, so it may have one of lower energy.", "Nothing tests how far the two crystals would react in time, or whether this interface could be grown. Other faces, endings or oxygen contents can give very different values."], "caution": "Some of these results are doubtful; see the notes after them.", "substrate": {"formula": "Sr3Ti2O7", "space_group": "I4/mmm", "lattice_lengths_A": [3.896, 3.896, 20.329], "face": "(001)", "cells_in_the_ending": 1, "outer_planes_before_relaxing": "SrO, TiO₂ at 2.0 Å", "on_the_relaxed_bare_face": "each element's outermost atom lies at a depth of 0.0 Å for O, 0.2 Å for Sr and 1.9 Å for Ti", "hse06_gap_eV": 3.45, "r2scan_rvv10_gap_without_spin_orbit_coupling_eV": 2.35, "spin_orbit_coupling_included": true, "bare_ionisation_energy_eV": 4.75, "bare_electron_affinity_eV": 1.3}, "film": {"formula": "SrBi2Ta2O9", "space_group": "Cmc2_1", "lattice_lengths_A": [24.755, 5.533, 5.518], "face": "(100)", "cells_in_the_ending": 1, "outer_planes_before_relaxing": "O₂, Bi₂ at 1.3 Å, O₂ at 2.3 Å (the cut goes through a plane of O₄, and leaves it partly filled, with O₂)", "on_the_relaxed_bare_face": "each element's outermost atom lies at a depth of 0.0 Å for O, 1.1 Å for Bi, 4.2 Å for Ta and 6.3 Å for Sr", "note": "The lattice lengths are the unstrained crystal's, and the bare levels the strained film's.", "hse06_gap_eV": 3.74, "r2scan_rvv10_gap_without_spin_orbit_coupling_eV": 2.9, "spin_orbit_coupling_included": true, "bare_ionisation_energy_eV": 8.57, "bare_electron_affinity_eV": 4.84}, "fit": "1 cell of SrBi₂Ta₂O₉(100) on 2 of Sr₃Ti₂O₇(001), with [010] along [1-10], in 30.4 Å² and 104 atoms; the film is strained by −0.1% and −0.4% in the plane and +0.4% along its normal", "values": {"valence_offset_eV": -0.61, "conduction_offset_eV": -0.33, "work_of_separation_J_per_m2": 1.51, "shortest_distance_across_A": 2.17, "interface_dipole_eV": 3.21, "alignment": "staggered (type II), with the lower conduction edge in SrBi₂Ta₂O₉ and the higher valence edge in Sr₃Ti₂O₇"}, "standard_errors": {}, "definitions": {"valence_offset_eV": "The film's valence edge less the substrate's.", "conduction_offset_eV": "The film's conduction edge less the substrate's.", "work_of_separation_J_per_m2": "The energy to part the interface into two relaxed slabs, with the film still strained.", "shortest_distance_across_A": "The shortest distance between an atom of the substrate and one of the film.", "interface_dipole_eV": "How far joining raises the film's levels against the substrate's, from where a common vacuum level puts them."}, "search": ["the learned potential PET-MAD, with D3's dispersion, relaxed 32 placings, and has a work of separation of 1.49 J/m² for this one", "Sr₃Ti₂O₇ ends, before relaxing and in one cell of its face, in SrO, TiO₂ at 2.0 Å", "SrBi₂Ta₂O₉ ends, before relaxing and in one cell of its face, in O₂, Bi₂ at 1.3 Å, O₂ at 2.3 Å (the cut goes through a plane of O₄, and leaves it partly filled, with O₂)"], "other_endings": [], "bonding": "shortest distance across 2.17 Å (Bi–O, the film's atom first); contacts within 1.17 times their covalent radii and 0.7 Å of both atoms' shortest: Bi–O 3.3 per nm² at 2.17 Å, O–Sr 13.2 per nm² at 2.53–2.65 Å", "structure": {"cell_A": [[3.896, 3.896, 0.0], [-3.896, 3.896, 0.0], [0.0, 0.0, 57.6]], "symbols": "O Sr Ti O O Sr O O O Ti Sr O O Sr Ti O O Sr O O O Ti Sr O O Sr Ti O O Sr O O O Ti Sr O O Sr Ti O O Sr O O O Ti Sr O O O Bi Bi O O Ta Ta O O O O Sr Sr O O O O O O Ta Ta O O Bi Bi O O O O Bi Bi O O Ta Ta O O O O Sr Sr O O O O Ta Ta O O O O Bi Bi O O", "substrate_atoms": 48, "positions_from_the_learned_potential_A": [[3.89, 3.89, 6.55], [-1.94, 5.85, 6.75], [-3.89, 3.9, 8.46], [-0.0, 5.84, 8.5], [1.95, 3.89, 8.5], [-1.94, 5.85, 10.48], [3.89, 3.89, 10.46], [0.0, 1.95, 12.4], [-1.95, 3.9, 12.4], [0.0, 0.0, 12.43], [1.95, 1.95, 14.2], [0.0, 0.0, 14.39], [1.95, 1.95, 16.68], [0.0, 0.0, 16.87], [1.95, 1.95, 18.63], [1.95, 3.9, 18.66], [-0.0, 5.84, 18.66], [3.89, 3.89, 20.61], [-1.9, 5.9, 20.59], [-1.99, 3.88, 22.42], [-0.02, 2.0, 22.42], [-1.95, 5.82, 22.65], [0.01, 7.73, 24.38], [1.72, 1.74, 24.43], [-0.0, 3.89, 6.55], [-1.94, 1.95, 6.75], [0.01, 3.9, 8.46], [-0.0, 1.95, 8.5], [-1.95, 3.89, 8.5], [-1.94, 1.95, 10.48], [-0.0, 3.89, 10.46], [0.0, 5.84, 12.4], [1.95, 3.9, 12.4], [0.0, 3.9, 12.43], [1.95, 5.84, 14.2], [0.0, 3.9, 14.39], [1.95, 5.84, 16.68], [0.0, 3.9, 16.87], [1.95, 5.84, 18.63], [-1.95, 3.9, 18.66], [-0.0, 1.95, 18.66], [0.02, 3.92, 20.62], [1.88, 5.77, 20.62], [2.0, 3.92, 22.69], [0.02, 5.8, 22.69], [-1.89, 1.99, 22.52], [0.1, 3.93, 24.42], [-1.69, 2.25, 24.68], [0.53, 2.37, 51.05], [-1.91, 3.82, 51.05], [-0.19, 3.94, 49.96], [0.42, 0.66, 49.95], [-2.02, 5.52, 48.64], [-1.15, 2.48, 48.64], [-1.64, 5.95, 46.84], [-1.59, 2.1, 46.84], [0.35, 5.86, 46.91], [2.39, 4.01, 46.9], [0.36, 2.12, 46.38], [-1.66, 4.0, 46.38], [-3.6, 4.05, 44.76], [0.31, 4.06, 44.76], [-1.74, 1.89, 44.76], [-1.41, 6.08, 44.76], [-1.72, 4.0, 43.03], [0.36, 2.17, 43.05], [2.48, 4.0, 42.67], [0.36, 5.76, 42.64], [-1.6, 2.09, 42.65], [-1.62, 5.97, 42.65], [-1.3, 2.26, 40.8], [-1.82, 5.69, 40.8], [0.26, 0.48, 39.81], [0.04, 4.15, 39.79], [2.21, 4.2, 38.58], [0.19, 6.07, 38.58], [-1.76, 4.12, 38.52], [0.26, 2.25, 38.52], [-1.91, 2.2, 37.31], [2.21, 2.43, 37.29], [0.13, 7.64, 36.3], [0.64, 4.21, 36.3], [-3.57, 4.02, 34.45], [0.34, 4.04, 34.45], [-1.59, 3.81, 34.45], [0.53, 2.05, 34.44], [2.31, 4.12, 34.05], [0.23, 5.94, 34.07], [-1.65, 6.0, 32.34], [-1.64, 2.11, 32.34], [0.2, 3.83, 32.34], [-3.36, 4.14, 32.34], [0.27, 5.95, 30.66], [2.31, 4.07, 30.7], [0.35, 4.05, 30.24], [-3.57, 4.02, 30.27], [0.46, 2.05, 30.24], [-1.6, 3.91, 30.19], [0.75, 4.29, 28.44], [-0.04, 7.59, 28.41], [2.36, 2.43, 27.57], [1.91, 5.81, 26.82], [-0.04, 5.79, 26.18], [2.07, 3.88, 26.12]], "relaxed_positions_A": [[3.89, 3.89, 6.55], [-1.94, 5.85, 6.75], [-3.89, 3.9, 8.46], [-0.0, 5.84, 8.5], [1.95, 3.89, 8.5], [-1.94, 5.85, 10.48], [3.89, 3.89, 10.46], [0.0, 1.95, 12.4], [-1.95, 3.9, 12.4], [0.0, 0.0, 12.43], [1.95, 1.95, 14.2], [0.0, 0.0, 14.39], [1.95, 1.95, 16.68], [0.0, 0.0, 16.87], [1.95, 1.95, 18.63], [1.95, 3.9, 18.66], [0.0, 5.84, 18.66], [3.89, 3.89, 20.61], [-1.9, 5.9, 20.59], [-1.98, 3.88, 22.43], [-0.02, 2.0, 22.44], [-1.95, 5.83, 22.65], [0.01, 7.74, 24.38], [1.72, 1.74, 24.44], [-0.0, 3.89, 6.55], [-1.94, 1.95, 6.75], [0.01, 3.9, 8.46], [-0.0, 1.95, 8.5], [-1.95, 3.89, 8.5], [-1.94, 1.95, 10.48], [-0.0, 3.89, 10.46], [0.0, 5.84, 12.4], [1.95, 3.9, 12.4], [0.0, 3.9, 12.43], [1.95, 5.84, 14.2], [0.0, 3.9, 14.39], [1.95, 5.84, 16.68], [0.0, 3.9, 16.87], [1.95, 5.84, 18.63], [-1.95, 3.9, 18.66], [0.0, 1.95, 18.66], [0.02, 3.92, 20.62], [1.89, 5.78, 20.63], [2.0, 3.92, 22.69], [0.02, 5.81, 22.69], [-1.89, 1.98, 22.51], [0.09, 3.94, 24.42], [-1.68, 2.26, 24.7], [0.52, 2.35, 51.08], [-1.92, 3.8, 51.08], [-0.21, 3.93, 49.98], [0.4, 0.64, 49.98], [-2.04, 5.5, 48.67], [-1.16, 2.47, 48.67], [-1.65, 5.93, 46.87], [-1.61, 2.08, 46.87], [0.34, 5.84, 46.94], [2.37, 3.99, 46.92], [0.34, 2.1, 46.4], [-1.67, 3.98, 46.41], [-3.61, 4.04, 44.79], [0.29, 4.05, 44.79], [-1.76, 1.87, 44.79], [-1.42, 6.07, 44.79], [-1.74, 3.98, 43.06], [0.35, 2.15, 43.08], [2.47, 3.98, 42.69], [0.34, 5.74, 42.67], [-1.62, 2.07, 42.68], [-1.63, 5.95, 42.68], [-1.32, 2.24, 40.83], [-1.83, 5.68, 40.83], [0.24, 0.47, 39.84], [0.02, 4.13, 39.82], [2.2, 4.18, 38.61], [0.18, 6.05, 38.61], [-1.77, 4.1, 38.55], [0.25, 2.23, 38.55], [-1.93, 2.19, 37.34], [2.2, 2.41, 37.32], [0.12, 7.62, 36.33], [0.62, 4.19, 36.33], [-3.58, 4.0, 34.48], [0.33, 4.02, 34.48], [-1.61, 3.79, 34.48], [0.52, 2.04, 34.46], [2.29, 4.1, 34.08], [0.21, 5.93, 34.09], [-1.66, 5.98, 32.37], [-1.66, 2.1, 32.37], [0.19, 3.82, 32.37], [-3.37, 4.12, 32.37], [0.25, 5.94, 30.68], [2.3, 4.06, 30.72], [0.34, 4.03, 30.25], [-3.58, 4.0, 30.29], [0.45, 2.04, 30.26], [-1.62, 3.89, 30.22], [0.74, 4.25, 28.46], [-0.06, 7.57, 28.43], [2.35, 2.42, 27.55], [1.92, 5.83, 26.83], [-0.03, 5.8, 26.19], [2.07, 3.89, 26.12]], "largest_force_eV_per_A": 0.042}, "notes_on_the_results": {"warnings": ["SrBi₂Ta₂O₉'s bare levels, and so the dipole, are those of its partly filled plane, and may be far from a real surface's. So may the line-up, where the crystals hardly bond."]}, "run_times": ["structure search with the learned potential PET-MAD and D3 (104 atoms): 191 s on 16 vCPUs (Intel Xeon).", "r²SCAN+rVV10 potentials and edges of a bulk crystal in our DFT code, 2 runs (12 to 28 atoms): 9 to 16 s each on 16 vCPUs (AMD EPYC).", "HSE06 band edges of a bulk crystal in our DFT code (12 atoms): 14 s on 16 vCPUs (AMD EPYC).", "HSE06 band edges of a bulk crystal in our DFT code (28 atoms): 33 s on 60 vCPUs (AMD EPYC).", "r²SCAN+rVV10 relaxation of a slab in our DFT code, 3 runs (48 to 104 atoms): 46 to 311 s each on 16 vCPUs (AMD EPYC, Intel Xeon).", "r²SCAN+rVV10 single point of a slab in our DFT code, 3 runs (48 to 104 atoms): 24 to 77 s each on 16 vCPUs (AMD EPYC)."]}